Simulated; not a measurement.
{"title": "Diffusion of Mg through ordered TiAlN₂, as an interstitial", "series": ["Guests in ordered TiAlN₂, between the sites", "Mg in conducting nitrides, between the sites"], "method": "Plane-wave PAW DFT in our DFT code, in a neutral periodic cell of the ideal crystal, of fixed size, at 0 K, with no zero-point energy or spin–orbit coupling. The learned potential PET-OMat-S 1.0 proposed starting structures, and gives none of the values. r²SCAN relaxed them with quicker settings: a 2×2×2 k-mesh, a smearing of 0.2 eV, coarser grids, larger cores for a host's late metals, and plane waves that fade out around 390 eV. r²SCAN's energies are single points at those structures, on a 6×6×6 mesh (interpolated from a coarser one) with that cutoff at 510 eV and a search for lower electronic and magnetic states, and are extrapolated from a smearing of 0.1 eV to none. PBEsol, RPBE and optB86b-vdW gave single points on the coarse mesh, with spin only where r²SCAN has moments and with those structures stretched to each one's own lattice, and take r²SCAN's correction for the mesh.", "search": "The potential found 24 forms and tried 82 paths between them. r²SCAN then made 24 relaxations, screened the saddles that could matter by single points, and made 10 climbing-image elastic bands, from bent starts. No saddle's vibrations were calculated. The search lets the guest push out a host atom that stays near, but adds no other defect to the ideal crystal. This is diffusion through the perfect lattice, while in a real film grain boundaries are often much faster.", "definitions": "The migration barrier is the highest saddle of the lowest path found on which the guest can travel without end, over the defect's lowest form. The highest saddle over the guest's own element is the solution energy plus the barrier. The guest comes from hexagonal close-packed Mg. A relaxation volume is by how much the defect would swell the crystal at a fixed shape (which the bulk modulus also assumes), and directions are on the conventional cell's three axes.", "known_errors": "Interstitials' barriers in compounds haven't been checked against measurements. In tests, a final mesh 1.6 times as dense moved 9 barriers by 0.01 eV on average (0.4% of their size, and 0.03 eV at most), and 21 vacancies' formation energies by 0.03 eV on average (1.4% of their size, and 0.13 eV at most). Cells of twice the size moved 14 barriers by 0.09 eV on average (3.0% of their size, and 0.39 eV at most), and 12 vacancies' formation energies by 0.07 eV on average (2.3% of their size, and 0.29 eV at most). VASP in our DFT code's place moved 7 barriers by 0.01 eV on average (0.3% of their size, and 0.02 eV at most), and 4 vacancies' formation energies by 0.01 eV on average (0.3% of their size, and 0.02 eV at most). The search can miss a lower path or form. Of 53 routes that a test searched again, twice as hard and with other potentials, 4 ended with a saddle or a resting form over 0.1 eV lower, and 2 with one that much higher, by up to 23% of the barrier. ", "doubts": ["Some of these results are doubtful; see the notes after them."], "host": {"name": "ordered TiAlN₂", "structure": "rock salt with its two metals in the γ-LiFeO₂ order, as a model of the random alloy", "space_group": "I4_1/amd (141)", "r²SCAN lattice constants, Å": [4.155, 4.155, 8.316], "r²SCAN bulk modulus, GPa": 278, "supercell": "128 sites, at least 11.75 Å from their images", "formation energy, eV per atom": {"r²SCAN": -1.56, "PBEsol": -1.51, "RPBE": -1.14, "optB86b-vdW": -1.54}, "r²SCAN mean Bader charges, e": {"Ti": 1.85, "Al": 2.54, "N": -2.19}}, "values": {"migration barrier, eV": {"r²SCAN": 1.55, "PBEsol": 1.38, "RPBE": 1.53, "optB86b-vdW": 1.43}, "solution energy, eV": {"r²SCAN": 8.56, "PBEsol": 8.46, "RPBE": 7.93, "optB86b-vdW": 8.18}, "highest saddle over the guest's own element, eV": {"r²SCAN": 10.11, "PBEsol": 9.84, "RPBE": 9.46, "optB86b-vdW": 9.61}, "directions": "That barrier is for travel along [0 0 1] or any equivalent.", "migration barrier in all three dimensions, eV": {"r²SCAN": 1.57, "PBEsol": 1.38, "RPBE": 1.53, "optB86b-vdW": 1.43}, "with the guest never resting on a host atom's site": {"lowest such form over the lowest of all, eV": {"r²SCAN": 1.2, "PBEsol": 1.08, "RPBE": 1.24, "optB86b-vdW": 1.13}, "migration barrier from that form, eV": {"r²SCAN": 0.35, "PBEsol": 0.3, "RPBE": 0.29, "optB86b-vdW": 0.3}}, "agreement": "r²SCAN, PBEsol, RPBE and optB86b-vdW put the migration barrier from 1.38 to 1.55 eV, a spread of 11% of r²SCAN's value."}, "rates": {"about": "Each is log₁₀ of a rate in s⁻¹, as ν exp(−E/kT) with that functional's energy. ν is 7.4 THz, the frequency in a sine-shaped well of the limiting hop's r²SCAN height, length and mass. That leaves out the entropy and the number of equivalent hops, which can add two or more decades, and an error of 0.1 eV is 0.75 decades at 400 °C.", "one interstitial's passages over the highest saddle": {"100 °C": {"r²SCAN": -8.1, "PBEsol": -5.7, "RPBE": -7.7, "optB86b-vdW": -6.4}, "400 °C": {"r²SCAN": 1.3, "PBEsol": 2.6, "RPBE": 1.4, "optB86b-vdW": 2.2}, "800 °C": {"r²SCAN": 5.6, "PBEsol": 6.4, "RPBE": 5.7, "optB86b-vdW": 6.2}}}, "the lowest form, in r²SCAN": {"form": "The guest is on a site of Al, 0.02 Å from its centre. An atom of Al (3.5 Å from the guest) lies off the sites, 1.78 Å from an atom of N.", "guest's nearest atoms' distances, Å": {"N": [2.08, 2.11, 2.16, 2.16, 2.17, 2.17]}, "guest's Bader charge, e": 1.72, "guest's Bader volume, Å³": 4.3, "guest's moment, μB": 0.0, "relaxation volume, Å³": 22.9, "atoms around the guest (x y z from it, Å)": "N 0.01 0.00 2.08; N -0.06 -0.05 -2.11; N 0.00 2.15 0.12; N -2.16 -0.01 -0.08; N 2.17 0.01 -0.06; N 0.01 -2.16 0.18; Ti 2.06 -0.01 2.07; Al -0.02 2.04 2.09; Ti -0.25 -2.30 -1.78; Ti -2.07 2.07 0.01; Al -2.10 0.00 -2.05; Ti -0.03 2.12 -2.03; Ti 2.09 -2.08 0.03; Al -0.01 -2.06 2.11; Ti -2.09 -2.10 0.02; Ti -2.08 0.00 2.11; Ti 2.06 2.13 0.07; Al 2.37 0.35 -1.88; Al 1.05 -1.05 -3.12"}, "the highest saddle, in r²SCAN": {"on a hop in which": "the guest moves 1.11 Å", "guest's nearest atoms' distances, Å": {"N": [1.83, 1.84, 1.93], "Al": [2.11], "Ti": [2.2]}, "guest's Bader charge, e": 1.61, "guest's Bader volume, Å³": 3.9, "guest's moment, μB": 0.0, "relaxation volume, Å³": 20.8, "atoms around the guest (x y z from it, Å)": "N 0.87 -1.59 -0.26; N -1.56 0.86 -0.48; N 0.86 0.95 1.44; Al 1.45 1.46 -0.46; Ti -1.51 -1.53 -0.48; N 0.81 0.82 -2.13; Ti -1.37 0.90 1.81; N -1.21 -1.24 1.73; Al 0.90 -1.49 1.75; Ti 0.83 -1.30 -2.41; Al -1.31 0.83 -2.40; N -1.26 -1.28 -2.54; Ti -1.31 2.93 -0.38; Ti 2.94 -1.32 -0.37; N 0.84 3.12 -0.27; N 3.11 0.84 -0.48"}, "path": {"about": "Energies here are r²SCAN's with the quicker settings, over form A, which is the lowest with the final ones. These hops can be repeated without end, and each round advances the guest by 2.08 Å along [0 0 1] on average.", "forms": {"A": {"energy, eV": 0.0, "form": "The guest is on a site of Al, 0.02 Å from its centre. An atom of Al (3.5 Å from the guest) lies off the sites, 1.78 Å from an atom of N."}, "B": {"energy, eV": 1.22, "form": "The guest lies off the sites, 1.74 Å from the nearest."}, "C": {"energy, eV": 1.49, "form": "The guest lies off the sites, 1.07 Å from the nearest. Empty or shared site: Al (1.1 Å from the guest). An atom of Al (2.1 Å from the guest) lies off the sites, 1.77 Å from an atom of N."}}, "hops": [{"from": "B", "to": "C", "in which": "the guest moves 1.11 Å", "top, eV": 1.55}, {"from": "C", "to": "B", "in which": "the guest moves 1.11 Å", "top, eV": 1.55}]}, "notes_on_the_results": {"doubts": ["With the quicker settings r²SCAN also found a structure 0.94 eV under the lowest interstitial, in which the defect has come apart or disordered the host. It isn't counted."]}, "run_times": ["r²SCAN relaxation of the perfect supercell, in our DFT code (128 atoms): 61 s on 16 vCPUs (AMD EPYC).", "r²SCAN single points at the full cutoff, on the fine mesh with a search for lower electronic states, and on the coarse mesh, in our DFT code (128 atoms): 960 s on 16 vCPUs (AMD EPYC).", "single points in PBEsol, RPBE, optB86b-vdW, in our DFT code (128 atoms): 77 s on 8 vCPUs (AMD EPYC).", "relaxations of a reference crystal or molecule in each functional, in our DFT code, 10 runs (1 to 8 atoms): 6 to 107 s each on 8 vCPUs (AMD EPYC, Intel Xeon).", "a search for forms and paths with the learned potential PET-OMat-S 1.0, which only proposes structures, 2 runs (129 atoms): 1,186 to 1,228 s each on 8 vCPUs (AMD EPYC).", "a stretch of the search for the lowest path, which is many r²SCAN relaxations and elastic bands, in our DFT code (129 atoms): 300 s on one H100.", "r²SCAN single points at the full cutoff, on the fine mesh with a search for lower electronic states, and on the coarse mesh, in our DFT code, 5 runs (129 atoms): 59 to 93 s each on one H100.", "single points in PBEsol, RPBE, optB86b-vdW, in our DFT code (129 atoms): 29 s on one H100."]}